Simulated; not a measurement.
{"film": "amorphous In–Ga oxide (In:Ga = 1:1)", "defect": "one added O", "series": "Added O atoms in amorphous In–Ga oxide (In:Ga = 1:1), from site to site", "method": "Plane-wave PAW DFT in our DFT code, at the one k-point (¼, ¼, ¼) and at the film's own fixed lattice. r²SCAN found the structures, with the middle of a smooth cutoff at 330 eV in the searches and then at 540 eV. HSE06, DD-PBE0 and HISS are single points at those structures, at 510 eV. DD-PBE0 has 1/ε∞ = 0.275 of exact exchange, by the film's calculated ε∞, and HISS is a double range-separated hybrid. An even number of electrons was relaxed without spin, and then tested for a lower magnetic state in r²SCAN, but in the hybrids only at a peroxide's saddles with a narrow gap. \"HSE06, relaxed\" is no single point, but has each structure converged again in HSE06. At each charge DFT relaxed starting structures about the site. Where a first round of those gave a form of the wanted sort, with an even number of electrons, a learned potential proposed more. The lowest form of that sort was taken, which needn't be the lowest in the cell. Where hops were searched, it then settled, step by step, into any lower minimum that it reaches with its charge kept, either over less than 0.2 eV or, if that minimum is no hop away, by a way no higher than its lowest hop. The film wasn't annealed about it. At −2 the added O is an oxide ion like the rest, and is taken to be the one that is left over when all O are matched to the perfect film's sites by the least movement. At 0 two O are bonded, as a peroxide. The first starts lay within about 3.5 Å of the chosen O, and were followed wherever they relaxed to. The charge −1, which has one hole within 4.2 Å of the added O, was searched from their forms. A single hole counts as trapped if two atoms have at least 0.45 of its spin in r²SCAN, by Hirshfeld's moments. r²SCAN tends to spread a hole, and to distort the film too little about it. It may find none where a hybrid would, and the hybrids' single points may bind one too weakly. That, or a missed form, would make the correlation energy U too low. So a hole was also relaxed in HSE06 directly, with the metals pushed back from one O near the defect, and the spin set there. It began from r²SCAN's lowest minimum, or from the form with no hole, and r²SCAN's starts may include its result. In \"HSE06, relaxed\", levels and comparisons between sites take the lower of the two forms, unless that hole went over 4.2 Å away. Where it's over 0.1 eV the lower, those comparisons leave out the other methods' values that involve this charge, as a film's means always do. They leave out those values in every method where HSE06's hole didn't stay at the defect, and r²SCAN's lies over 0.2 eV above one that spread or went elsewhere. A hop moves the defect by over 1.5 Å, or changes which anions are bonded to each other. It keeps its charge all the way, and in r²SCAN has a barrier back of at least 0.15 eV. Ways on which the charge leaves for a band weren't aimed at, and don't count. An oxide ion often moves by pushing on the next, so any O within 3 Å of it may make that move. But where the spare's own place moves no more than 1.5 Å, it's called a rearrangement, and isn't ranked among the ion's hops. A peroxide's paths were searched without spin, so a lower one on which its two holes part would be missed. A hop's barrier is r²SCAN's highest saddle over the start, with no zero-point energy or correction for images. Where it has several, those within 0.1 eV of that one were tested too, and some lower ones, as where its prefactor is large. So was every saddle at which a peroxide's bond is over 1.6 Å long, or shared with a third O, as the hybrids raise those. Its rate adds the waiting time over any of them that lengthens the wait by a quarter or more in some method. An untested one may still be the slowest. A rate is along that one way, and counts no time in any minimum but the start. A hop's end may fall further. A single hop may be undone, so these aren't the activation energies of diffusion. Climbing-image nudged elastic bands (NEBs) ran towards the likeliest neighbouring minima. A saddle was sought at each hump, and any that converged was relaxed down both sides, until saddles, or NEBs with no hump, joined the two ends, or a few rounds had run. The lowest hops found are given, with each sort of end in turn. Rates are from harmonic transition-state theory with quantum modes and no thermal expansion, times Skodje and Truhlar's tunnelling factor for a parabolic barrier. A prefactor is one saddle's rate divided by exp(−barrier/kT), so it includes the zero-point energy, which the barrier leaves out. Every method's rate has r²SCAN's prefactor, in which any other mode within 15 cm⁻¹ of zero counts as 15. The modes are the whole cell's, at the lower cutoff. Structures and charges are r²SCAN's. A way that was still unjoined after a few rounds of NEBs was dropped, unless those put it under every joined hop, in which case more were run. In, Ga and Zn count as bonded to O, F or N within 2.65, 2.35 and 2.5 Å, and to Cl within 0.35 more. Two anions are bonded within 2.1 Å, or 2.3 with Cl. A metal's count of O leaves out an added O₂. Its bond to O is broken or made if it passes that length by 0.15 Å on both sides.", "film's_making": "The film is modelled by 8 cubic, periodic and stoichiometric cells of 180 atoms, with no surface and no hydrogen of their own. A learned potential cooled each from a melt, at 10 K/ps from 1,900 to 700 K, at no pressure. r²SCAN relaxed the cells to zero pressure, though a cube keeps a shear stress of about 1 GPa, and aged them: it put a vacancy (neutral, and +2) or a proton at each O, or a hydride beside each metal atom, relaxed, undid that and relaxed again, and kept any form that was over 0.04 eV lower with no O–O or metal–metal bond. A wider search can still find lower ones. A sputtered or ALD film isn't made so, and its structure may differ.", "known_errors": "At 14 sites of seven such defects in two compositions, r²SCAN's search was repeated with about twice the starts and paths. Two, of F and Cl in an O's place, found lower starts and hadn't ended. Of the others' 14 lowest barriers, eight stayed within 0.05 eV, and six fell, by 3 to 23%, so a lower hop is often missed. Converged again in cells four times as large, in r²SCAN at the lower cutoff, 13 barriers moved by 0.06 eV (root mean square; 4% of their mean), and one of them by about 20%. Another, which moves 26 atoms, didn't converge there. At the same structures, 94 r²SCAN barriers, none of them O₂'s, differed in VASP by 0.05 eV (root mean square; 4% of their mean), and the oxide ion's by 9%. Against the RPA at the same structures, 131 barriers of F, Cl, N₂ and the oxide ion differed by 8% in r²SCAN, 4% in HSE06, 5% in DD-PBE0 and 14% in HISS (root mean squares, over their mean of 1.3 eV). But 31 of a peroxide were on average 5% under the RPA's in r²SCAN, and 28% over it in HSE06, 33% in DD-PBE0 and 55% in HISS. These defects' prefactors weren't tested, and nor was the harmonic approximation.", "lab_check": "We know of no measured barrier or rate that is surely this defect's, so these values are unchecked.", "cell": {"atoms": "In36 Ga36 O108", "side_Å": 13.31, "film's_density_g/cm³": 6.02}, "site": "cell 4, site 131, an O that was chosen at random, apart from its cell's others", "charges": [{"charge": "−2", "start": {"it_is": "an oxide ion", "its_anions": [{"atom": "O", "its_metals_(and_how_many_O_each_has)": "Ga at 1.97 Å (5 O), Ga at 2.04 Å (5 O), In at 2.19 Å (6 O), In at 2.25 Å (6 O)", "Bader_charge_e": -1.33}]}, "other_charges'_lowest_forms,_with_electrons_at_the_conduction_edge": {"0": {"away_Å": 6.0, "over_this_start,_with_that_move_but_no_barrier_eV": {"r²SCAN": 1.29, "HSE06": 1.62, "DD-PBE0": 2.43, "HISS": 2.47, "HSE06, relaxed": 1.66}}, "−1": {"away_Å": 3.1, "over_this_start,_with_that_move_but_no_barrier_eV": {"r²SCAN": 0.63, "HSE06": 0.91, "DD-PBE0": 1.29, "HISS": 1.19, "HSE06, relaxed": 0.96}}}, "search": "22 relaxations at neighbouring places, 17 NEBs and 18 saddles, some of which may be the same", "hops": [{"hop": "the spare oxide ion moves on", "the_spare's_place_moves,_whichever_O_takes_it,_by_Å": 4.1, "saddles_on_the_way": 2, "film's_change": {"furthest_move": "O by 2.04 Å", "move_over_0.5_Å": "4 O and 1 In", "bonds_broken": "3 In–O and 2 Ga–O", "bonds_made": "2 In–O and 3 Ga–O"}, "saddle": {"its_unstable_mode_moves_most": "O", "moving_O's_metals": "Ga at 1.93 Å (5 O), In at 2.07 Å (6 O), In at 2.45 Å (6 O)", "atoms_within_3.5_Å_of_the_moving_O_xyz": "O 0.00 0.00 0.00; Ga -1.03 -0.59 -1.52; In 0.88 1.71 -0.78; In 2.06 -1.12 -0.71; O 0.73 -0.03 -2.40; O -2.40 -1.31 -0.45; Ga -2.13 -1.53 1.34; O -0.98 -0.84 2.66; O 2.84 0.84 -0.30; O 1.66 -2.22 1.08; O -2.08 0.72 -2.50; O 2.18 0.39 2.62; O -0.32 2.10 2.73; In 1.10 -1.39 2.97", "imaginary_wavenumber_cm⁻¹": 96}, "end": {"it_is": "an oxide ion", "its_anions": [{"atom": "O", "its_metals_(and_how_many_O_each_has)": "Ga at 1.97 Å (5 O), Ga at 2.03 Å (5 O), In at 2.21 Å (6 O)", "Bader_charge_e": -1.31}]}, "end_over_the_start_eV": {"r²SCAN": 0.21, "HSE06": 0.34, "DD-PBE0": 0.37, "HISS": 0.52, "HSE06, relaxed": 0.33}, "barrier_eV": {"r²SCAN": 0.72, "HSE06": 0.87, "DD-PBE0": 0.92, "HISS": 1.14, "HSE06, relaxed": 0.87}, "barrier's_range_across_methods": {"eV": 0.41, "percent_of_their_mean": 46}, "repeats": [{"method": "r²SCAN in VASP 6.6.1, with its usual PAW potentials (In_d, Ga_d, Zn and O), at 600 eV and at the same k-point and structures. Where a filled level lies within 0.5 eV of the conduction edge, the lower of a singlet and a triplet is taken. A charged cell's PBEsol start warns of BRMIX, as it begins from neutral atoms.", "barrier_eV": 0.64}], "zero-point_change_eV": -0.08, "rates": {"100 °C": {"prefactor_THz": 360.0, "log10_of_the_rate_per_second": {"r²SCAN": 4.8, "HSE06": 2.8, "DD-PBE0": 2.1, "HISS": -0.8, "HSE06, relaxed": 2.9}, "range_in_decades": 5.6}, "250 °C": {"prefactor_THz": 280.0, "log10_of_the_rate_per_second": {"r²SCAN": 7.5, "HSE06": 6.0, "DD-PBE0": 5.6, "HISS": 3.5, "HSE06, relaxed": 6.1}, "range_in_decades": 4.0}, "400 °C": {"prefactor_THz": 250.0, "log10_of_the_rate_per_second": {"r²SCAN": 9.0, "HSE06": 7.8, "DD-PBE0": 7.5, "HISS": 5.9, "HSE06, relaxed": 7.9}, "range_in_decades": 3.1}}}, {"hop": "the spare oxide ion moves on", "the_spare's_place_moves,_whichever_O_takes_it,_by_Å": 3.97, "saddles_on_the_way": 2, "film's_change": {"furthest_move": "O by 2.15 Å", "move_over_0.5_Å": "7 O and 1 In", "bonds_broken": "6 In–O and 1 Ga–O", "bonds_made": "8 In–O"}, "saddle": {"its_unstable_mode_moves_most": "O", "moving_O's_metals": "Ga at 1.93 Å (5 O), In at 2.13 Å (7 O), In at 2.31 Å (6 O)", "atoms_within_3.5_Å_of_the_moving_O_xyz": "O 0.00 0.00 0.00; Ga 0.15 0.13 -1.92; In 1.47 1.38 0.71; In -0.37 -1.53 1.69; O 0.16 0.42 2.47; O 0.68 1.99 -1.51; O -1.60 -0.89 -1.95; In -1.61 1.34 1.70; O 2.03 -0.17 -1.97; O -2.37 -0.57 1.59; O 1.69 -1.93 1.41; O -0.21 2.81 0.90; In 2.58 -1.57 -0.47; Ga -0.86 2.86 -0.89; O -0.89 -3.08 0.38; Ga -1.75 -2.51 -1.14; O 3.34 0.19 0.62; O 1.18 -2.72 -1.77", "imaginary_wavenumber_cm⁻¹": 39}, "end": {"it_is": "an oxide ion", "its_anions": [{"atom": "O", "its_metals_(and_how_many_O_each_has)": "Ga at 1.95 Å (5 O), In at 2.11 Å (6 O), In at 2.15 Å (6 O)", "Bader_charge_e": -1.29}]}, "end_over_the_start_eV": {"r²SCAN": 0.63, "HSE06": 0.84, "DD-PBE0": 0.88, "HISS": 1.09, "HSE06, relaxed": 0.83}, "barrier_eV": {"r²SCAN": 0.85, "HSE06": 1.02, "DD-PBE0": 1.05, "HISS": 1.2, "HSE06, relaxed": 1.02}, "barrier's_range_across_methods": {"eV": 0.34, "percent_of_their_mean": 34}, "zero-point_change_eV": -0.04, "rates": {"100 °C": {"prefactor_THz": 31.0, "log10_of_the_rate_per_second": {"r²SCAN": 2.0, "HSE06": -0.3, "DD-PBE0": -0.6, "HISS": -2.7, "HSE06, relaxed": -0.3}, "range_in_decades": 4.7}, "250 °C": {"prefactor_THz": 27.0, "log10_of_the_rate_per_second": {"r²SCAN": 5.2, "HSE06": 3.6, "DD-PBE0": 3.4, "HISS": 1.9, "HSE06, relaxed": 3.6}, "range_in_decades": 3.3}, "400 °C": {"prefactor_THz": 26.0, "log10_of_the_rate_per_second": {"r²SCAN": 7.0, "HSE06": 5.8, "DD-PBE0": 5.6, "HISS": 4.5, "HSE06, relaxed": 5.8}, "range_in_decades": 2.6}}}], "barriers_of_the_other_hops_that_were_found,_in_r²SCAN_at_the_lower_cutoff_eV": [1.03, 1.45], "notes": ["In r²SCAN, another charge's lowest form lies under the top of every hop that was found, so it may sooner change its charge. Doing so in place may take more."]}, {"charge": "0", "start": {"it_is": "a peroxide ion", "bonds": ["O–O at 1.504 Å"], "its_anions": [{"atom": "O", "its_metals_(and_how_many_O_each_has)": "In at 2.19 Å (6 O), In at 2.24 Å (6 O), Ga at 2.33 Å (5 O)", "Bader_charge_e": -0.71}, {"atom": "O", "its_metals_(and_how_many_O_each_has)": "Ga at 1.87 Å (5 O), In at 2.36 Å (5 O)", "Bader_charge_e": -0.72}]}, "other_charges'_lowest_forms,_with_electrons_at_the_conduction_edge": {"−1": {"away_Å": 3.7, "over_this_start,_with_that_move_but_no_barrier_eV": {"r²SCAN": -0.66, "HSE06": -0.71, "DD-PBE0": -1.14, "HISS": -1.28, "HSE06, relaxed": -0.7}}, "−2": {"away_Å": 6.0, "over_this_start,_with_that_move_but_no_barrier_eV": {"r²SCAN": -1.29, "HSE06": -1.62, "DD-PBE0": -2.43, "HISS": -2.47, "HSE06, relaxed": -1.66}}}, "search": "36 relaxations at neighbouring places, 10 NEBs and 14 saddles, some of which may be the same", "hops": [{"hop": "the O–O bond passes to another pair of O", "saddles_on_the_way": 1, "film's_change": {"furthest_move": "O by 1.09 Å", "move_over_0.5_Å": "1 O", "bonds_broken": "1 In–O", "bonds_made": "1 In–O"}, "saddle": {"its_unstable_mode_moves_most": "O", "bonds": ["O–O at 1.870 Å", "O–O at 2.003 Å"], "its_anions": [{"atom": "O", "its_metals_(and_how_many_O_each_has)": "Ga at 2.18 Å (5 O), In at 2.21 Å (6 O), In at 2.51 Å (7 O)", "Bader_charge_e": -0.69}, {"atom": "O", "its_metals_(and_how_many_O_each_has)": "Ga at 1.88 Å (5 O), In at 2.14 Å (5 O), Ga at 2.19 Å (5 O)", "Bader_charge_e": -1.01}, {"atom": "O", "its_metals_(and_how_many_O_each_has)": "Ga at 1.85 Å (5 O), In at 2.25 Å (7 O), In at 2.32 Å (5 O)", "Bader_charge_e": -1.06}], "moving_O's_metals": "Ga at 2.18 Å (5 O), In at 2.21 Å (6 O), In at 2.51 Å (7 O)", "atoms_within_3.5_Å_of_the_moving_O_xyz": "O 0.00 0.00 0.00; O -1.84 -0.01 -0.35; O 1.97 0.36 0.09; Ga 1.43 0.02 -1.65; In -0.13 -0.98 1.97; In 0.92 1.89 1.36; O -0.15 0.61 -2.47; O -0.74 1.06 2.43; In -1.61 1.99 -1.07; Ga -1.87 -0.72 -2.09; O 1.43 -2.29 1.24; O -0.44 3.09 0.22; O 1.65 0.11 2.67; O -2.08 -1.65 1.84; O 2.01 -1.66 -2.29", "imaginary_wavenumber_cm⁻¹": 289}, "end": {"it_is": "a peroxide ion", "bonds": ["O–O at 1.496 Å"], "its_anions": [{"atom": "O", "its_metals_(and_how_many_O_each_has)": "In at 2.18 Å (6 O), Ga at 2.32 Å (5 O)", "Bader_charge_e": -0.66}, {"atom": "O", "its_metals_(and_how_many_O_each_has)": "Ga at 1.91 Å (5 O), In at 2.20 Å (5 O), Ga at 2.32 Å (5 O)", "Bader_charge_e": -0.77}]}, "end_over_the_start_eV": {"r²SCAN": 0.42, "HSE06": 0.45, "DD-PBE0": 0.45, "HISS": 0.47, "HSE06, relaxed": 0.45}, "barrier_eV": {"r²SCAN": 0.73, "HSE06": 1.11, "DD-PBE0": 1.17, "HISS": 1.41, "HSE06, relaxed": 1.12}, "barrier's_range_across_methods": {"eV": 0.68, "percent_of_their_mean": 61}, "repeats": [{"method": "r²SCAN in VASP 6.6.1, with its usual PAW potentials (In_d, Ga_d, Zn and O), at 600 eV and at the same k-point and structures. Where a filled level lies within 0.5 eV of the conduction edge, the lower of a singlet and a triplet is taken. A charged cell's PBEsol start warns of BRMIX, as it begins from neutral atoms.", "barrier_eV": 0.7}], "zero-point_change_eV": -0.03, "rates": {"100 °C": {"prefactor_THz": 6.7, "log10_of_the_rate_per_second": {"r²SCAN": 3.0, "HSE06": -2.1, "DD-PBE0": -2.9, "HISS": -6.2, "HSE06, relaxed": -2.3}, "range_in_decades": 9.2}, "250 °C": {"prefactor_THz": 5.8, "log10_of_the_rate_per_second": {"r²SCAN": 5.7, "HSE06": 2.1, "DD-PBE0": 1.5, "HISS": -0.8, "HSE06, relaxed": 2.0}, "range_in_decades": 6.5}, "400 °C": {"prefactor_THz": 5.4, "log10_of_the_rate_per_second": {"r²SCAN": 7.3, "HSE06": 4.4, "DD-PBE0": 4.0, "HISS": 2.2, "HSE06, relaxed": 4.3}, "range_in_decades": 5.1}}}], "barriers_of_the_other_hops_that_were_found,_in_r²SCAN_at_the_lower_cutoff_eV": [0.79, 1.35, 1.44, 1.63, 2.02, 2.19], "notes": ["In r²SCAN, HSE06, DD-PBE0, HISS and relaxed HSE06, another charge's lowest form lies under the top of every hop that was found, so it may sooner change its charge in a film that has free electrons. Doing so in place may take more."]}], "note_on_the_runs": "A run of rough relaxations has up to four, with the time of all and the steps of the longest.", "run_times": ["rough r²SCAN relaxations of a search, in our DFT code, 15 runs (181 atoms): 377 to 1,970 s each on 4 vCPUs (AMD EPYC, Intel Xeon).", "rough r²SCAN bands, with their saddles and descents, in our DFT code, 27 runs (181 atoms): 236 to 4,320 s each on 4 vCPUs (AMD EPYC, AMD EPYC 9755, Intel Xeon).", "r²SCAN saddle search and single point, in our DFT code, 3 runs (181 atoms): 291 to 507 s each on 8 vCPUs (AMD EPYC, AMD EPYC 9755).", "single points in HSE06, DD-PBE0, HISS, with the search for lower states, in our DFT code, 5 runs (181 atoms): 39 to 44 s each on one H100.", "HSE06 saddle search and single point, in our DFT code, 3 runs (181 atoms): 31 to 40 s each on one H100.", "r²SCAN relaxation and single point, in our DFT code, 3 runs (181 atoms): 180 to 415 s each on 8 vCPUs (AMD EPYC, Intel Xeon).", "HSE06 relaxation and single point, in our DFT code, 2 runs (181 atoms): 22 to 33 s each on one H100.", "the whole cell's rough r²SCAN force constants, by finite differences, in our DFT code, 5 runs (181 atoms): 15,552 to 20,891 s each on 4 vCPUs (AMD EPYC, Intel Xeon).", "single points in HSE06, DD-PBE0, HISS, with the search for lower states, in our DFT code (181 atoms): 752 s on 16 vCPUs (AMD EPYC).", "HSE06 relaxation and single point, in our DFT code (181 atoms): 663 s on 16 vCPUs (AMD EPYC).", "the whole cell's rough r²SCAN force constants, by finite differences, in our DFT code (181 atoms): 256 s on one H100.", "single points in r²SCAN, HSE06, DD-PBE0, HISS, with the search for lower states, in our DFT code, 2 runs (181 atoms): 52 to 55 s each on one H100."]}